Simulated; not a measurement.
{"formula": "GeAsTe", "space_group": "Pnna", "property": "band gap", "method": {"name": "HSE06, without phonons or spin–orbit coupling, but for the values that name the coupling", "program": "dft", "known_error": "In our tests on 150 semiconductors to which it gave 1 to 4 eV, HSE06 missed the measured gap by 0.3 eV on average, and was up to about 1 eV too narrow in ionic ones."}, "notes": ["HSE06's band edges were sought on its k-mesh, at points where the ground state's bands lie at or near their edges, and where its own levels pointed to a narrower gap. So a place that symmetry doesn't fix is usually taken from those bands, and is only rough.", "The change that spin–orbit coupling makes to the gap is from HSE06 made self-consistent with it.", "In our tests on 16 gaps under 4 eV, HSE06 with the coupling was 0.2 eV narrower than measured on average, and it can be 1 eV narrower in an ionic crystal.", "Coordinates of k are in the reciprocal axes of the conventional cell."], "values": {"band_gap_eV": 1.61, "gap_type": "indirect, but nearly direct", "valence_top_at": "near k = (0.43, 0.11, 0.5)", "conduction_bottom_at": "Γ", "least_direct_gap_eV": 1.62, "least_direct_gap_at": "Γ", "band_gap_with_spin_orbit_eV": 1.53, "gap_type_with_spin_orbit": "direct, or nearly so", "least_direct_gap_with_spin_orbit_eV": 1.53}, "structure": {"cell": {"a": 5.294, "b": 10.399, "c": 12.845}, "sites": [["Ge", "4c", 0.25, 0, 0.2286], ["Ge", "4d", 0.7267, 0.25, 0.25], ["As", "8e", 0.0739, 0.5784, 0.853], ["Te", "8e", 0.0664, 0.668, 0.3974]], "relaxed_in": "r²SCAN+rVV10", "starting_structure": "a guess, made by putting other elements into another crystal's structure, and relaxing or resizing it with learned potentials"}, "ground_state": {"method": "r²SCAN+rVV10", "program": "dft", "energy_above_hull_meV_per_atom": 13, "band_gap_eV": 1.2, "band_gap_with_spin_orbit_eV": 1.14, "magnetic_order": "none"}, "run_times": {"this_property": ["HSE06 single point with band energies (24 atoms, 20 k-points, bands at 9 k-points): 72 s on 32 vCPUs (AMD EPYC).", "HSE06 single point with band energies (24 atoms, 6 k-points, bands at 2 k-points): 32 s on 16 vCPUs (AMD EPYC).", "HSE06+SOC single point with band energies (24 atoms, 6 k-points, bands at 2 k-points): 2.7 min on 32 vCPUs (AMD EPYC).", "Together these used 2.2 vCPU-hours."]}}